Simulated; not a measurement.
{"film": "amorphous In–Ga–Zn oxide (In:Ga:Zn = 1:1:4)", "defect": "two H in an oxygen vacancy", "series": "Pairs of H in oxygen vacancies in amorphous In–Ga–Zn oxide (In:Ga:Zn = 1:1:4), from site to site", "method": "Plane-wave PAW DFT in our DFT code, at the one k-point (¼, ¼, ¼) and at the film's own fixed lattice. r²SCAN found the structures, with the middle of a smooth cutoff at 330 eV in the searches and then at 540 eV. HSE06, DD-PBE0 and HISS are single points at those structures, at 510 eV. DD-PBE0 has 1/ε∞ = 0.272 of exact exchange, by the film's calculated ε∞, and HISS is a double range-separated hybrid. An even number of electrons was relaxed without spin, and then tested for a lower magnetic state in r²SCAN, but in the hybrids only at saddles with a narrow gap. \"HSE06, relaxed\" is no single point, but has each structure converged again in HSE06. At each charge DFT relaxed starting structures about the site, and for a full shell that stayed there a learned potential proposed more. The lowest form at the site was taken, which needn't be the lowest in the cell. Where hops were searched, it then settled, step by step, into any lower minimum that it reaches with its electrons kept, either over less than 0.2 eV or, if that minimum is no hop away, by a way no higher than its lowest hop. Values are for the settled form unless they say otherwise. At charge 0 only forms with both H on metals were searched, and others may lie lower. At +2, which was searched less widely, the pair is H₂, or one H on metal with a hydroxyl near it. A hop moves an O or H by over 1.5 Å to another site, or changes what an H is bonded to. It keeps any trapped electrons at every minimum and saddle on its way, and in r²SCAN has a barrier back of at least 0.15 eV. Its barrier is r²SCAN's highest saddle over the start, with no zero-point energy or correction for images. Where it has several, those within 0.1 eV of that one were tested too, and some lower ones, as where its prefactor is large. Its rate adds the waiting time over any of them that lengthens the wait by a quarter or more in some method. An untested one may still be the slowest. A rate is along that one way, and counts no time in any minimum but the start. A hop's end may fall further. A single hop may be undone, so these aren't the activation energies of diffusion. Climbing-image nudged elastic bands (NEBs) ran towards the likeliest neighbouring minima. A saddle was sought at each hump, and any that converged was relaxed down both sides, until saddles, or NEBs with no hump, joined the two ends, or a few rounds had run. The lowest hops found are given, with each sort of end in turn. Rates are from harmonic transition-state theory with quantum modes and no thermal expansion, times Skodje and Truhlar's tunnelling factor for a parabolic barrier. A prefactor is one saddle's rate divided by exp(−barrier/kT), so it includes the zero-point energy, which the barrier leaves out. Every method's rate has r²SCAN's prefactor, in which any other mode within 15 cm⁻¹ of zero counts as 15. The modes are the whole cell's, at the lower cutoff. Structures and charges are r²SCAN's. In, Ga and Zn count as bonded to O within 2.65, 2.35 and 2.5 Å, and to H within 2.45, 2.2 and 2.25. A bond to O is broken or made if it passes that by 0.15 Å on both sides. Coordinates are in Å from the O, the vacant site, the H or the middle of two H.", "film's_making": "The film is modelled by 6 cubic, periodic and stoichiometric cells of 156 atoms, with no surface and no hydrogen of their own. A learned potential cooled each from a melt, at 10 K/ps from 1,900 to 700 K, at no pressure. 2 more of this film's cells were dropped for beginning to crystallise. r²SCAN relaxed the cells to zero pressure, though a cube keeps a shear stress of about 1 GPa, and aged them: it put a vacancy (neutral, and +2) or a proton at each O, or a hydride beside each metal atom, relaxed, undid that and relaxed again, and kept any form that was over 0.04 eV lower with no O–O or metal–metal bond. A wider search can still find lower ones. A sputtered or ALD film isn't made so, and its structure may differ.", "known_errors": "At 34 sites r²SCAN's search was repeated with twice the effort and another seed. Of their 50 lowest barriers, 37 stayed within 0.05 eV. The rest moved by a median of 24%, and three several-fold, mostly as the defect began in another form. At the full cutoff and with opposite finite differences, 12 hops' r²SCAN prefactors moved by 0.08 of a decade (root mean square; 20%), but the harmonic approximation itself wasn't tested. Converged again in cells eight times as large, in r²SCAN at the lower cutoff, 61 barriers moved by 0.10 eV (root mean square; 12% of their mean), and most where the defect rearranges the film widely. Nine more had saddles whose filled level lay over r²SCAN's conduction edge or within 0.3 eV of it, and at least four of those ionised. Even with their electrons kept at the defect, the nine fell by 25% on average (17% in HSE06 at those structures), and two by over 75%. At the same structures, 31 r²SCAN barriers differed in VASP by 0.05 eV (root mean square; 6%). Against the RPA at the same structures, 36 barriers of defects with H were on average 12% lower in r²SCAN, and 7 to 8% in HSE06 and DD-PBE0, while HISS's scattered by 12%. For 24 of bare vacancies, the root mean square difference was 5% in HSE06 and DD-PBE0, 10% in r²SCAN and 14% in HISS.", "lab_check": "We found no measured barrier or rate that is known to be this defect's, so these values are unchecked. Models of films' anneals and transistors' drift that were built on like calculations have missed their tests against measurements.", "cell": {"atoms": "In12 Ga12 Zn48 O84", "side_Å": 12.43, "film's_density_g/cm³": 5.7}, "site": "cell 2, site 110 (Zn4), an O that was chosen at random, apart from its cell's others", "charges": [{"charge": "0", "start": {"vacant_O_site_in_the_perfect_film": {"its_metals_(and_how_many_O_each_has)": "Zn at 1.94 Å (4 O), Zn at 1.99 Å (4 O), Zn at 2.01 Å (4 O), Zn at 2.02 Å (4 O)", "Bader_charge_e": -1.28, "electron's_potential_energy_over_the_mean_at_O_eV": -0.15}, "hydrogen_is": "two H on metals", "hydrogen": [{"nearest_O_Å": 2.649, "its_metals": "Zn at 1.66 Å (3 O), Zn at 1.77 Å (3 O)", "other_H_Å": 2.689, "Bader_charge_e": -0.47}, {"nearest_O_Å": 2.747, "its_metals": "Zn at 1.65 Å (3 O), Zn at 1.76 Å (3 O)", "other_H_Å": 2.689, "Bader_charge_e": -0.44}]}, "search": "91 relaxations at neighbouring places, 34 NEBs and 39 saddles", "hops": [{"hop": "H moves among the metals", "saddles_on_the_way": 2, "at_the_highest": "a rearrangement on the way", "H_moves_Å": [0.33, 1.77], "film's_change": {"furthest_move": "O by 1.12 Å", "move_over_0.5_Å": "12 O and 4 Zn", "bonds_broken": "1 In–O and 9 Zn–O", "bonds_made": "1 In–O and 6 Zn–O"}, "saddle": {"its_unstable_mode_moves_most": "O", "hydrogen": [{"nearest_O_Å": 2.65, "its_metals": "Zn at 1.66 Å (3 O), Zn at 1.78 Å (3 O)", "other_H_Å": 2.574, "Bader_charge_e": -0.47}, {"nearest_O_Å": 2.654, "its_metals": "Zn at 1.63 Å (3 O), Zn at 1.77 Å (3 O)", "other_H_Å": 2.574, "Bader_charge_e": -0.43}], "moving_O's_metals": "Zn at 1.98 Å (4 O), Zn at 2.01 Å (3 O), Zn at 2.05 Å (3 O), Zn at 2.37 Å (4 O), Zn at 2.50 Å (4 O)", "atoms_within_3.5_Å_of_the_moving_O_xyz": "O 0.00 0.00 0.00; Zn 1.38 -1.05 0.95; Zn -0.94 1.55 0.87; Zn -0.68 -0.20 -1.93; Zn -2.00 -1.22 0.35; Zn 1.42 1.85 -0.90; O -2.58 0.50 1.13; H -1.38 1.22 -2.32; H -1.24 2.74 -0.25; O -2.14 -1.47 -1.56; O 1.89 0.09 2.43; O 2.71 -1.54 -0.57; O 0.57 -1.26 -2.87; O 1.88 2.65 0.75; Zn 2.29 -0.83 -2.30; O -0.50 2.22 2.63", "imaginary_wavenumber_cm⁻¹": 120}, "end": {"hydrogen_is": "two H on metals", "hydrogen": [{"nearest_O_Å": 2.822, "its_metals": "Zn at 1.67 Å (3 O), Zn at 1.72 Å (3 O)", "other_H_Å": 2.507, "Bader_charge_e": -0.46}, {"nearest_O_Å": 2.782, "its_metals": "Zn at 1.68 Å (3 O), Zn at 1.72 Å (3 O)", "other_H_Å": 2.507, "Bader_charge_e": -0.44}]}, "end_over_the_start_eV": {"r²SCAN": 0.41, "HSE06": 0.38, "DD-PBE0": 0.38, "HISS": 0.37, "HSE06, relaxed": 0.37}, "barrier_eV": {"r²SCAN": 0.64, "HSE06": 0.61, "DD-PBE0": 0.61, "HISS": 0.59, "HSE06, relaxed": 0.61}, "barrier's_range_across_methods": {"eV": 0.04, "percent_of_their_mean": 7}, "zero-point_change_eV": 0.02, "other_saddles_that_slow_it": [{"over_r²SCAN's_highest_eV": {"r²SCAN": -0.01, "HSE06": -0.02, "DD-PBE0": -0.02, "HISS": 0.0}, "imaginary_wavenumber_cm⁻¹": 193, "zero-point_change_eV": -0.01, "prefactor_THz": {"100 °C": 0.77, "250 °C": 0.7, "400 °C": 0.67}}], "rates": {"100 °C": {"prefactor_THz": 0.4, "log10_of_the_rate_per_second": {"r²SCAN": 2.9, "HSE06": 3.3, "DD-PBE0": 3.2, "HISS": 3.4, "HSE06, relaxed": 3.3}, "range_in_decades": 0.5, "H's_rate_over_D's": 1.1}, "250 °C": {"prefactor_THz": 0.43, "log10_of_the_rate_per_second": {"r²SCAN": 5.3, "HSE06": 5.6, "DD-PBE0": 5.6, "HISS": 5.7, "HSE06, relaxed": 5.6}, "range_in_decades": 0.4, "H's_rate_over_D's": 1.1}, "400 °C": {"prefactor_THz": 0.45, "log10_of_the_rate_per_second": {"r²SCAN": 6.7, "HSE06": 6.9, "DD-PBE0": 6.9, "HISS": 7.0, "HSE06, relaxed": 6.9}, "range_in_decades": 0.3, "H's_rate_over_D's": 1.1}}, "notes": ["Its rates, and H's over D's (in r²SCAN), count the other saddle given too, while the barrier and the prefactor beside them are those of r²SCAN's highest alone. A height over it is from single points at both saddles, as the search left them, with spin tested only at a narrow gap. Relaxed HSE06 takes HSE06's."]}, {"hop": "from two H on metals to H₂", "saddles_on_the_way": 1, "H_moves_Å": [2.85, 1.35], "film's_change": {"furthest_move": "Zn by 0.70 Å", "move_over_0.5_Å": "1 Zn and 1 O", "bonds_broken": "1 Zn–O"}, "saddle": {"its_unstable_mode_moves_most": "H", "hydrogen": [{"nearest_O_Å": 2.447, "its_metals": "Zn at 1.69 Å (3 O), Zn at 2.09 Å (3 O), Zn at 2.21 Å (3 O)", "other_H_Å": 1.133, "Bader_charge_e": -0.09}, {"nearest_O_Å": 2.751, "its_metals": "Zn at 1.66 Å (3 O)", "other_H_Å": 1.133, "Bader_charge_e": -0.3}], "atoms_within_3.5_Å_of_the_moving_H_xyz": "H 0.00 0.00 0.00; H 0.23 -0.54 -0.97; Zn -1.22 1.15 0.18; Zn 0.22 0.04 2.08; Zn 0.82 -2.00 -0.45; O 1.59 -1.34 1.29; O -0.64 2.09 -1.57; Zn 2.69 0.19 0.64; O -1.28 -1.13 2.51; O -3.10 0.18 0.28; O 2.54 1.84 -0.40; O -0.63 -3.24 -0.08", "imaginary_wavenumber_cm⁻¹": 927}, "end": {"hydrogen_is": "H₂", "hydrogen": [{"nearest_O_Å": 2.517, "other_H_Å": 0.756, "Bader_charge_e": -0.04}, {"nearest_O_Å": 2.286, "other_H_Å": 0.756, "Bader_charge_e": 0.01}], "trapped_electrons": {"of_the_highest_filled_level": "Zn with 3 O has 21% (and gains 0.50 e), Zn with 3 O has 20% (and gains 0.55 e)", "closest_of_those_metals": "Zn–Zn at 2.50 Å, against 3.29 in the perfect film"}}, "end_over_the_start_eV": {"r²SCAN": 1.02, "HSE06": 1.05, "DD-PBE0": 1.08, "HISS": 1.17, "HSE06, relaxed": 1.05}, "barrier_eV": {"r²SCAN": 1.68, "HSE06": 1.8, "DD-PBE0": 1.84, "HISS": 1.97, "HSE06, relaxed": 1.8}, "barrier's_range_across_methods": {"eV": 0.29, "percent_of_their_mean": 16}, "zero-point_change_eV": -0.06, "rates": {"100 °C": {"prefactor_THz": 190.0, "log10_of_the_rate_per_second": {"r²SCAN": -8.4, "HSE06": -10.0, "DD-PBE0": -10.5, "HISS": -12.3, "HSE06, relaxed": -10.0}, "range_in_decades": 3.9, "H's_rate_over_D's": 2.7}, "250 °C": {"prefactor_THz": 100.0, "log10_of_the_rate_per_second": {"r²SCAN": -2.2, "HSE06": -3.3, "DD-PBE0": -3.7, "HISS": -5.0, "HSE06, relaxed": -3.3}, "range_in_decades": 2.8, "H's_rate_over_D's": 2.0}, "400 °C": {"prefactor_THz": 79.0, "log10_of_the_rate_per_second": {"r²SCAN": 1.3, "HSE06": 0.5, "DD-PBE0": 0.1, "HISS": -0.8, "HSE06, relaxed": 0.5}, "range_in_decades": 2.1, "H's_rate_over_D's": 1.7}}}, {"hop": "from two H on metals to one H on metal and a hydroxyl", "saddles_on_the_way": 2, "H_moves_Å": [2.51, 1.34], "film's_change": {"furthest_move": "Zn by 0.96 Å", "move_over_0.5_Å": "3 Zn and 1 O", "bonds_broken": "1 In–O and 4 Zn–O", "bonds_made": "1 In–O and 2 Zn–O"}, "saddle": {"its_unstable_mode_moves_most": "H", "hydrogen": [{"nearest_O_Å": 1.425, "next_O_Å": 2.58, "between_those_O_Å": 3.19, "nearest_O's_metals": "Zn at 2.00 Å (3 O), Zn at 2.01 Å (4 O), Zn at 2.12 Å (4 O)", "its_metals": "Zn at 1.79 Å (3 O), Zn at 2.14 Å (3 O)", "other_H_Å": 3.221, "Bader_charge_e": 0.02}, {"nearest_O_Å": 2.656, "its_metals": "Zn at 1.71 Å (3 O), Zn at 1.73 Å (3 O)", "other_H_Å": 3.221, "Bader_charge_e": -0.44}], "atoms_within_3.5_Å_of_the_moving_H_xyz": "H 0.00 0.00 0.00; O 0.96 -1.05 -0.05; Zn -0.74 0.65 1.49; Zn -1.59 1.15 -0.86; Zn 2.26 0.44 -0.44; Zn 0.07 -1.95 -1.60; O -1.79 -1.00 1.56; O 0.40 0.62 3.07; H -1.26 -1.45 -2.58; Zn -1.59 -2.77 0.78; O 2.23 2.13 -1.38; Zn 2.06 -2.42 1.14; O -3.34 0.13 -0.83; O 2.97 1.26 1.23; O -1.04 2.17 -2.52", "imaginary_wavenumber_cm⁻¹": 1318}, "end": {"hydrogen_is": "one H on metal and a hydroxyl", "hydrogen": [{"nearest_O_Å": 0.973, "next_O_Å": 2.19, "between_those_O_Å": 3.09, "nearest_O's_metals": "Zn at 2.12 Å (3 O), Zn at 2.13 Å (4 O), Zn at 2.13 Å (4 O)", "other_H_Å": 3.619, "Bader_charge_e": 0.56}, {"nearest_O_Å": 2.712, "its_metals": "Zn at 1.70 Å (3 O), Zn at 1.74 Å (3 O)", "other_H_Å": 3.619, "Bader_charge_e": -0.43}], "trapped_electrons": {"of_the_highest_filled_level": "Zn with 3 O has 19% (and gains 0.59 e), Zn with 3 O has 19% (and gains 0.48 e)", "closest_of_those_metals": "Zn–Zn at 2.49 Å, against 3.29 in the perfect film"}}, "end_over_the_start_eV": {"r²SCAN": 0.82, "HSE06": 0.74, "DD-PBE0": 0.75, "HISS": 0.8, "HSE06, relaxed": 0.74}, "barrier_eV": {"r²SCAN": 1.78, "HSE06": 1.81, "DD-PBE0": 1.84, "HISS": 1.95, "HSE06, relaxed": 1.81}, "barrier's_range_across_methods": {"eV": 0.17, "percent_of_their_mean": 9}, "zero-point_change_eV": -0.04, "rates": {"100 °C": {"prefactor_THz": 97.0, "log10_of_the_rate_per_second": {"r²SCAN": -10.1, "HSE06": -10.5, "DD-PBE0": -10.9, "HISS": -12.4, "HSE06, relaxed": -10.5}, "range_in_decades": 2.3, "H's_rate_over_D's": 4.9}, "250 °C": {"prefactor_THz": 32.0, "log10_of_the_rate_per_second": {"r²SCAN": -3.7, "HSE06": -4.0, "DD-PBE0": -4.2, "HISS": -5.3, "HSE06, relaxed": -3.9}, "range_in_decades": 1.6, "H's_rate_over_D's": 2.4}, "400 °C": {"prefactor_THz": 22.0, "log10_of_the_rate_per_second": {"r²SCAN": 0.0, "HSE06": -0.2, "DD-PBE0": -0.4, "HISS": -1.3, "HSE06, relaxed": -0.2}, "range_in_decades": 1.3, "H's_rate_over_D's": 1.9}}}]}], "note_on_the_runs": "A run of rough relaxations has up to four, with the time of all and the steps of the longest.", "run_times": ["rough r²SCAN relaxations of a search, in our DFT code, 24 runs (157 atoms): 244 to 643 s each on 8 vCPUs (AMD EPYC, Intel Xeon).", "rough r²SCAN bands, with their saddles and descents, in our DFT code, 34 runs (157 atoms): 109 to 2,169 s each on 8 vCPUs (AMD EPYC, Intel Xeon).", "r²SCAN saddle search and single point, in our DFT code, 3 runs (157 atoms): 253 to 265 s each on 8 vCPUs (AMD EPYC, Intel Xeon).", "single points in HSE06, DD-PBE0, HISS, with the search for lower states, in our DFT code, 6 runs (157 atoms): 34 to 106 s each on one H200.", "HSE06 saddle search and single point, in our DFT code, 3 runs (157 atoms): 24 to 34 s each on one H200.", "r²SCAN relaxation and single point, in our DFT code, 3 runs (157 atoms): 190 to 233 s each on 8 vCPUs (AMD EPYC).", "HSE06 relaxation and single point, in our DFT code, 3 runs (157 atoms): 20 to 27 s each on one H200.", "the whole cell's rough r²SCAN force constants, by finite differences, in our DFT code, 4 runs (157 atoms): 140 to 179 s each on one H200.", "the whole cell's rough r²SCAN force constants, by finite differences, in our DFT code (157 atoms): 146 s on one H100.", "single points in r²SCAN, HSE06, DD-PBE0, HISS, with the search for lower states, in our DFT code, 2 runs (157 atoms): 38 to 41 s each on one H100."]}